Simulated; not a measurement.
{"formula": "KTaSiS5", "space_group": "P-1", "property": "orbital make-up of the electronic states", "method": {"name": "r²SCAN, with Löwdin's projections of the states", "program": "our DFT code", "known_error": "In our tests on 61 crystals, our DFT code and VASP agreed within 0.05 eV on a centre and 1 point on a share nine times in ten, but another choice of orbitals often changes a share by 10 to 60% of itself, and typically moves a centre by 0.1 eV, or by 0.3 for an early metal's d and 0.7 for a metal's p."}, "notes": ["Our DFT code projects the states on free atoms' orbitals, made orthogonal by Löwdin's method, and our own script averages over energy, so counts and shares are approximate.", "A shell's centre is the mean energy of the middle 80% of its filled states, over all its element's atoms, and its marks are the means around their 10% and 90% points. Its count includes its share of the bonds, so a formally empty shell has one too.", "Energies are from the valence-band top, and states are counted down to −17 eV. A shell may have gaps between its marks, so its centre is a mean and needn't be a level. Weight in a distant band can pull a mark far out, and the centre too.", "The shares of the highest filled and the lowest empty state are means over any states that are degenerate with them. Those within 0.3 eV can differ, since a flatter band nearby can outweigh that state.", "The rest of the states lies in shells that aren't named, such as most elements' outer s, or in no orbital, as between the atoms. Most metals' empty p shells aren't projected on, so their neighbours' counts and shares take in part of that weight.", "These states are calculated without spin–orbit coupling, which would split Ta 5d.", "The remaining notes are on the crystal's structure and ground state.", "The gap in r²SCAN is typically 20 to 30% too narrow, by our tests."], "values": {"filled_shells": {"K 3p": {"electrons_per_atom": 6.0, "centre_eV": -12.99, "lower_mark_eV": -13.1, "upper_mark_eV": -12.8}, "Ta 5d": {"electrons_per_atom": 3.5, "centre_eV": null, "lower_mark_eV": null, "upper_mark_eV": -1.1}, "Si 3p": {"electrons_per_atom": 2.2, "centre_eV": null, "lower_mark_eV": null, "upper_mark_eV": -2.2}, "S 3p": {"electrons_per_atom": 4.6, "centre_eV": -2.14, "lower_mark_eV": -4.7, "upper_mark_eV": -0.4}}, "shares_within_0.3_eV_of_the_valence_band_top_percent": {"S 3p": 94, "Ta 5d": 3, "Si 3p": 1, "the rest": 2}, "shares_within_0.3_eV_of_the_conduction_band_bottom_percent": {"Ta 5d": 70, "S 3p": 21, "the rest": 9}, "shares_of_the_highest_filled_state_percent": {"S 3p": 96, "Ta 5d": 2, "the rest": 2}, "shares_of_the_lowest_empty_state_percent": {"Ta 5d": 74, "S 3p": 17, "the rest": 9}}, "structure": {"cell": {"a": 6.957, "b": 7.034, "c": 8.919, "alpha": 69.5, "beta": 79.5, "gamma": 74.7}, "sites": [["K", "2i", 0.0803, 0.3628, 0.3107], ["Ta", "2i", 0.2603, 0.9725, 0.9946], ["Si", "2i", 0.485, 0.6975, 0.38], ["S", "2i", 0.0672, 0.7632, 0.9714], ["S", "2i", 0.2082, 0.8759, 0.2973], ["S", "2i", 0.2704, 0.1566, 0.6979], ["S", "2i", 0.4304, 0.2484, 0.0063], ["S", "2i", 0.4465, 0.6114, 0.6395]], "relaxed_in": "r²SCAN", "starting_structure": "a guess, made by putting other elements into another crystal's structure, and relaxing or resizing it with learned potentials"}, "ground_state": {"method": "r²SCAN", "program": "our DFT code", "energy_above_hull_meV_per_atom": 0, "magnetic_order": "none"}, "notes_on_the_results": {"notes": ["Part of Ta 5d lies far down, among the s bands, which pull its lower mark down to −9.7 eV, and can pull its centre too, which comes out at −3.29 eV, so neither is given as a value.", "Part of Si 3p lies far down, among the s bands, which pull its lower mark down to −12.7 eV, and can pull its centre too, which comes out at −6.67 eV, so neither is given as a value.", "The highest energy at which K 3p holds most of the states is −12.85 eV, with no empty range between that and the next filled states."]}, "run_times": {"this_property": ["Our DFT code, r²SCAN single point with density of states (16 atoms, 48 k-points, 567-point k-mesh for the density of states): 66 s on 16 vCPUs (Intel Xeon)."]}}